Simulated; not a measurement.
{"material": "P-4m2 InGaSb₂(100) [zincblende (110)] on Fm-3m Xe(100)", "family": "junctions of semiconductors and insulators", "design": {"substrate": "Xe", "film": "InGaSb2", "fit": 1}, "method": "One abrupt interface between two stoichiometric slabs in vacuum, at 0 K, with the film strained to the substrate. Indices are on the axes of each space group's standard setting. Each crystal was relaxed beforehand in r²SCAN+rVV10 in VASP. The learned potential PET-MAD ranked its faces and endings, and with D3 chose the arrangement, and but for magnetic metals and some other magnets set the film's thinning and inner displacements and each slab's far face, which DFT holds as they are. r²SCAN+rVV10 in our DFT code (PAW, 480 eV, dipole correction) relaxed up to 6 Å on each side of the interface, and the same atoms of each slab alone, for up to three pairs of endings. The values are those of the pair with the highest work of separation less the cost of its two cuts, which is the potential's less what the bare slabs gain in DFT. Band edges are those of the unstrained bulk crystals in HSE06, plus any spin–orbit shift from r²SCAN in VASP, lined up by the atoms' potentials in each slab's middle, and followed to the interface along any field there.", "check_against_measurements": {"summary": "The valence offsets were compared with published measurements on 103 pairs, whatever face was measured, and the conduction offsets on 40, many of them derived from measured gaps. They were 0.91 and 0.93 eV off (root mean square). Half of the valence offsets were within 0.38 eV, but 19 missed by over 1 eV, and the worst by 3.9 eV. Sorted afterwards, those with a face that is said to be made neutral by a partly filled plane, or with a warning of a field, did no better than predicting no change, and those with a gap of over 6 eV were about 1.2 eV off. The work and the dipole are unchecked. About a fifth of the library was added after this comparison: most of its magnets, ordered alloys and semimetals, every crystal of over 24 atoms, and those with Pr, Nd or a noble gas.", "properties": {"valence offset": {"bar": "missed, with a mean error in a change of 0.92 eV, against a bar of 0.35 and 1.76 for predicting no change", "least_change_taken_as_resolved": "0.95 eV"}, "conduction offset": {"bar": "missed, with a mean error in a change of 0.70 eV, against a bar of 0.35 and 1.42 for predicting no change", "least_change_taken_as_resolved": "0.95 eV"}}}, "known_limit": "Our DFT code often warns that a k-mesh, which is shifted off Γ, lacks the crystal's symmetry. For 107 bulk crystals with that warning, the HSE06 gaps were within 0.1 eV of VASP's. Its effect on the slabs is untested.", "warnings": ["Under this face, InGaSb₂'s ordered cell has planes with unlike shares of In and Ga, where a random alloy's are alike. So its bare levels and the values belong to this ordering and ending, and needn't be the alloy's.", "InGaSb₂ is a small ordered cell, which stands for a crystal whose mixed atoms are usually disordered. Its gap and band edges may differ from a random one's by a few tenths of an eV.", "Nothing tests how far the two crystals would react in time, or whether this interface could be grown. Other faces, endings or oxygen contents can give very different values."], "caution": "Some of these results are doubtful; see the notes after them.", "substrate": {"formula": "Xe", "space_group": "Fm-3m", "lattice_lengths_A": [6.121, 6.121, 6.121], "face": "(100)", "cells_in_the_ending": 1, "outer_planes_before_relaxing": "Xe, Xe at 3.1 Å", "hse06_gap_eV": 6.97, "r2scan_rvv10_gap_without_spin_orbit_coupling_eV": 6.83, "spin_orbit_coupling_included": true, "bare_ionisation_energy_eV": 7.96, "bare_electron_affinity_eV": 0.99}, "film": {"formula": "InGaSb2", "space_group": "P-4m2", "lattice_lengths_A": [4.445, 4.445, 6.388], "face": "(100)", "cells_in_the_ending": 1, "outer_planes_before_relaxing": "InSb, GaSb at 2.2 Å", "on_the_relaxed_bare_face": "each element's outermost atom lies at a depth of 0.0 Å for Sb, 0.8 Å for In and 2.4 Å for Ga", "note": "The lattice lengths are the unstrained crystal's, and the bare levels the strained film's.", "hse06_gap_eV": 0.11, "r2scan_rvv10_gap_without_spin_orbit_coupling_eV": 0.06, "spin_orbit_coupling_included": true, "bare_ionisation_energy_eV": 4.43, "bare_electron_affinity_eV": 4.31}, "fit": "2 cells of InGaSb₂(100) on 3 of Xe(100), with [010] along [011], in 56.2 Å² and 58 atoms; the film is strained by +1.6% and −2.6% in the plane and +0.0% along its normal", "values": {"valence_offset_eV": 3.75, "conduction_offset_eV": -3.1, "work_of_separation_J_per_m2": 0.14, "shortest_distance_across_A": 4.14, "interface_dipole_eV": 0.22, "alignment": "straddling (type I), with the lower conduction edge in InGaSb₂ and the higher valence edge in InGaSb₂"}, "standard_errors": {"work_of_separation_J_per_m2": 0.01, "valence_offset_eV": 0.1, "conduction_offset_eV": 0.1, "interface_dipole_eV": 0.03, "shortest_distance_across_A": 0.09}, "definitions": {"valence_offset_eV": "The film's valence edge less the substrate's.", "conduction_offset_eV": "The film's conduction edge less the substrate's.", "work_of_separation_J_per_m2": "The energy to part the interface into two relaxed slabs, with the film still strained.", "shortest_distance_across_A": "The shortest distance between an atom of the substrate and one of the film.", "interface_dipole_eV": "How far joining raises the film's levels against the substrate's, from where a common vacuum level puts them.", "standard_errors": "Rough allowances for tied endings, a field in a slab, charge in r²SCAN's bands or a semimetal's gap on the k-mesh. They aren't statistical, and leave out the method's own error."}, "search": ["the learned potential PET-MAD, with D3's dispersion, relaxed 32 placings of 2 pairs of endings, and has a work of separation of 0.10 J/m² for this one", "InGaSb₂ ends, before relaxing and in one cell of its face, in InSb, GaSb at 2.2 Å", "InGaSb₂'s indices are on its ordered cell's axes, and its (100) is the (110) face of its parent zincblende"], "other_endings": ["in the same DFT with InGaSb₂ ending in GaSb, InSb at 2.2 Å, which ranks 0.01 J/m² behind: valence offset +3.56 eV, conduction offset −3.30 eV, dipole +0.17 eV and work of separation 0.12 J/m², with a bare ionisation energy of 4.57 eV for InGaSb₂ and Sb–Xe nearest across (its joined cell's furthest atom, of Ga, moved 0.72 Å)", "another pair of endings ties with the first, in this ranking or in the potential's alone, so its values could have come first"], "bonding": "shortest distance across 4.14 Å (In–Xe, the film's atom first); contacts within 1.17 times their covalent radii and 0.7 Å of both atoms' shortest: none", "structure": {"cell_A": [[4.328, 0.0, 0.0], [0.0, 12.984, 0.0], [0.0, 0.0, 53.76]], "symbols": "Xe Xe Xe Xe Xe Xe Xe Xe Xe Xe Xe Xe Xe Xe Xe Xe Xe Xe Ga Sb In Sb Ga Sb In Sb Ga Sb In Sb Ga Sb In Sb Ga Sb In Sb Ga Sb In Sb Ga Sb In Sb Ga Sb In Sb Ga Sb In Sb Ga Sb In Sb", "substrate_atoms": 18, "positions_from_the_learned_potential_A": [[2.14, 2.17, 7.08], [4.32, 12.98, 10.23], [2.16, 2.16, 13.35], [0.0, 0.0, 16.41], [2.21, 2.17, 19.45], [0.09, 0.05, 22.51], [2.14, 6.5, 7.08], [4.32, 4.32, 10.23], [2.16, 6.49, 13.35], [-0.0, 4.33, 16.41], [2.2, 6.53, 19.61], [0.08, 4.26, 22.56], [2.14, 10.83, 7.08], [4.32, 8.65, 10.23], [2.16, 10.82, 13.35], [-0.0, 8.66, 16.41], [2.21, 10.76, 19.59], [0.09, 8.67, 23.06], [2.33, 0.78, 45.8], [0.16, 2.0, 46.68], [0.17, 3.5, 44.26], [2.33, 11.78, 44.09], [2.33, 0.34, 41.93], [0.17, 1.88, 41.93], [0.16, 3.58, 39.71], [2.33, 11.84, 39.71], [2.33, 0.34, 37.48], [0.17, 1.88, 37.48], [0.16, 3.58, 35.26], [2.33, 11.84, 35.26], [2.33, 0.34, 33.04], [0.17, 1.88, 33.04], [0.16, 3.58, 30.81], [2.33, 11.86, 30.81], [2.33, 0.29, 28.53], [0.16, 1.84, 28.6], [0.14, 4.05, 26.93], [2.31, 12.07, 26.17], [2.33, 7.27, 45.8], [0.16, 8.5, 46.68], [0.17, 9.99, 44.26], [2.33, 5.29, 44.09], [2.33, 6.84, 41.93], [0.17, 8.37, 41.93], [0.16, 10.07, 39.71], [2.33, 5.35, 39.71], [2.33, 6.84, 37.48], [0.17, 8.37, 37.48], [0.16, 10.07, 35.26], [2.33, 5.35, 35.26], [2.33, 6.84, 33.04], [0.17, 8.37, 33.04], [0.16, 10.08, 30.82], [2.33, 5.36, 30.81], [2.33, 6.79, 28.54], [0.16, 8.34, 28.61], [0.15, 10.53, 26.92], [2.31, 5.59, 26.18]], "relaxed_positions_A": [[2.14, 2.17, 7.08], [4.32, 12.98, 10.23], [2.16, 2.16, 13.35], [0.0, 0.0, 16.41], [2.21, 2.17, 19.46], [0.09, 0.03, 22.52], [2.14, 6.5, 7.08], [4.32, 4.32, 10.23], [2.16, 6.49, 13.35], [0.0, 4.33, 16.41], [2.2, 6.53, 19.62], [0.08, 4.27, 22.59], [2.14, 10.83, 7.08], [4.32, 8.65, 10.23], [2.16, 10.82, 13.35], [0.0, 8.66, 16.41], [2.21, 10.76, 19.59], [0.1, 8.68, 23.16], [2.32, 0.79, 45.79], [0.16, 2.01, 46.67], [0.16, 3.51, 44.25], [2.32, 11.79, 44.08], [2.32, 0.35, 41.92], [0.16, 1.88, 41.92], [0.16, 3.59, 39.69], [2.32, 11.85, 39.69], [2.32, 0.35, 37.47], [0.16, 1.88, 37.47], [0.16, 3.59, 35.25], [2.32, 11.85, 35.25], [2.32, 0.35, 33.02], [0.16, 1.88, 33.02], [0.16, 3.59, 30.8], [2.32, 11.86, 30.8], [2.32, 0.29, 28.52], [0.16, 1.85, 28.57], [0.15, 4.05, 26.88], [2.31, 12.07, 26.14], [2.32, 7.28, 45.79], [0.16, 8.5, 46.67], [0.16, 10.0, 44.25], [2.32, 5.3, 44.08], [2.32, 6.84, 41.92], [0.16, 8.37, 41.92], [0.16, 10.08, 39.69], [2.32, 5.35, 39.69], [2.32, 6.84, 37.47], [0.16, 8.37, 37.47], [0.16, 10.08, 35.25], [2.32, 5.35, 35.25], [2.32, 6.84, 33.02], [0.16, 8.37, 33.02], [0.16, 10.08, 30.8], [2.32, 5.36, 30.8], [2.32, 6.79, 28.53], [0.15, 8.34, 28.58], [0.15, 10.52, 26.87], [2.31, 5.6, 26.14]], "largest_force_eV_per_A": 0.042}, "notes_on_the_results": {"warnings": ["r²SCAN inverts InGaSb₂'s bands, at least with spin–orbit coupling, so its shifts are those of its p and s levels at Γ, which were told apart once beforehand. Its edges are less sure for that."]}, "run_times": ["structure search with the learned potential PET-MAD and D3 (58 atoms): 117 s on 16 vCPUs (AMD EPYC).", "r²SCAN+rVV10 potentials and edges of a bulk crystal in our DFT code, 2 runs (1 to 4 atoms): 4 s each on 16 vCPUs (AMD EPYC).", "HSE06 band edges of a bulk crystal in our DFT code, 2 runs (1 to 4 atoms): 6 s each on 16 vCPUs (AMD EPYC).", "r²SCAN+rVV10 relaxation of a slab in our DFT code, 5 runs (18 to 58 atoms): 31 to 137 s each on 16 vCPUs (AMD EPYC, Intel Xeon).", "r²SCAN+rVV10 single point of a slab in our DFT code, 5 runs (18 to 58 atoms): 9 to 76 s each on 16 vCPUs (AMD EPYC)."]}